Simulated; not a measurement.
{"series": "Single impacts of Ar on Si(100)-(2×1), with one F on each dimer atom, along the normal, aimed at a point 0.1 Å from the highest Si atom", "what_changes": "the impact's energy", "about": "These values are gathered from the members' own records, and the series may have further members that aren't given here. A pair of members is compared in the methods that have both. The methods disagree on it if two put it in opposite orders, each by more than any stated margin, and it's otherwise too close to tell if one is within that margin. Signs are counted likewise. A percentage is null where the mean size is within the margin. Agreement between methods doesn't show that they're right.", "quantities": [{"quantity": "the share of its energy that the projectile takes away, in %", "methods_and_checks": ["Each value is from one trajectory of a neutral atom into a slab at rest, by Born–Oppenheimer dynamics in VASP in the functional that is named. It hasn't been checked against measurements. The periodic cells are small, which can change what leaves and the damage. Such cells were tested against much larger ones with Ar, on a learned potential. Where either cell lost an atom off its top, both lost as many in about 70%. The counts of broken bonds differed by 28% of their mean. Bonds are judged by distance."], "members": [{"member": "15 eV", "note": "In r²SCAN: The Ar is reflected, and keeps 0.73 eV (4.9% of its energy). Nothing else leaves within 352 fs. Once relaxed, atoms of the slab that have moved by over 1 Å: 1 F (it began 1.5 Å above the host's top). The furthest move is 6.62 Å. Bonds between its remaining atoms that are broken: 1 Si–F and 1 Si–Si. New ones: 2 Si–F (1.76 to 1.78 Å).", "r²SCAN": 4.9}, {"member": "25 eV", "note": "In r²SCAN: The Ar is reflected, and keeps 0.75 eV (3.0% of its energy). Nothing else leaves within 451 fs. Once relaxed, atoms of the slab that have moved by over 1 Å: 1 F (it began 1.5 Å above the host's top). The furthest move is 7.69 Å. Bonds between its remaining atoms that are broken: 1 Si–F and 1 Si–Si. New ones: 2 Si–F (1.76 Å).", "r²SCAN": 3.0}, {"member": "35 eV", "note": "In r²SCAN: The Ar is reflected, and keeps 0.81 eV (2.3% of its energy). Nothing else leaves within 378 fs. Once relaxed, atoms of the slab that have moved by over 1 Å: 1 F (it began 1.5 Å above the host's top). The furthest move is 7.46 Å. Bonds between its remaining atoms that are broken: 1 Si–F and 1 Si–Si. New ones: 2 Si–F (1.68 to 2.06 Å). Its own record lists a doubt.", "r²SCAN": 2.3}, {"member": "50 eV", "note": "In r²SCAN: The Ar is reflected, and keeps 1.08 eV (2.2% of its energy). Nothing else leaves within 463 fs. Once relaxed, atoms of the slab that have moved by over 1 Å: 1 F (it began 1.5 Å above the host's top). The furthest move is 5.58 Å. Bonds between its remaining atoms that are broken: 1 Si–F. New ones: 1 Si–F (1.97 Å).", "r²SCAN": 2.2}, {"member": "75 eV", "note": "In r²SCAN: The Ar is reflected, and keeps 1.52 eV (2.0% of its energy). Nothing else leaves within 557 fs. Once relaxed, atoms of the slab that have moved by over 1 Å: 11 Si and 5 F (the deepest began 5.3 Å beneath the host's top), of which 1 took a like atom's place. The furthest move is 11.54 Å. Bonds between its remaining atoms that are broken: 23 Si–Si and 2 Si–F. New ones: 25 Si–Si and 3 Si–F (1.64 to 2.77 Å). Its own record lists a doubt.", "r²SCAN": 2.0}]}, {"quantity": "the projectile's greatest depth beneath the host's highest atom, in Å", "methods_and_checks": ["Each value is from one trajectory of a neutral atom into a slab at rest, by Born–Oppenheimer dynamics in VASP in the functional that is named. It hasn't been checked against measurements."], "members": [{"member": "15 eV", "r²SCAN": -1.35}, {"member": "25 eV", "r²SCAN": -0.92}, {"member": "35 eV", "note": "Its own record lists a doubt.", "r²SCAN": -0.67}, {"member": "50 eV", "r²SCAN": -0.34}, {"member": "75 eV", "note": "Its own record lists a doubt.", "r²SCAN": 0.15}]}, {"quantity": "the greatest kinetic energy of any of the slab's atoms, in eV", "methods_and_checks": ["Each value is from one trajectory of a neutral atom into a slab at rest, by Born–Oppenheimer dynamics in VASP in the functional that is named. It hasn't been checked against measurements."], "members": [{"member": "15 eV", "r²SCAN": 8.5}, {"member": "25 eV", "r²SCAN": 14.49}, {"member": "35 eV", "note": "Its own record lists a doubt.", "r²SCAN": 20.27}, {"member": "50 eV", "r²SCAN": 27.67}, {"member": "75 eV", "note": "Its own record lists a doubt.", "r²SCAN": 36.98}]}, {"quantity": "the potential energy at the step with the greatest force on the projectile, in eV", "methods_and_checks": ["Single points in VASP on structures from one r²SCAN trajectory for each member, counted from the slab at rest and the projectile far away. All the methods share those structures, and what an impact leaves is partly chance, so their agreement doesn't make a jump between members a trend. No such energy has been checked against a measurement."], "members": [{"member": "15 eV", "r²SCAN": 5.2, "r²SCAN+rVV10": 5.11, "PBEsol": 4.92, "RPBE": 5.51, "HSE06": 5.18}, {"member": "25 eV", "r²SCAN": 8.53, "r²SCAN+rVV10": 8.43, "PBEsol": 8.12, "RPBE": 8.89, "HSE06": 8.52}, {"member": "35 eV", "note": "Its own record lists a doubt.", "r²SCAN": 11.51, "r²SCAN+rVV10": 11.39, "PBEsol": 10.94, "RPBE": 11.83}, {"member": "50 eV", "r²SCAN": 15.79, "r²SCAN+rVV10": 15.65, "PBEsol": 14.99, "RPBE": 16.04}, {"member": "75 eV", "note": "Its own record lists a doubt.", "r²SCAN": 21.99, "r²SCAN+rVV10": 21.84, "PBEsol": 20.97, "RPBE": 22.22}], "agreement": {"margin": 0.2, "all methods": {"on_each_member's_sign": {"agree": 5, "disagree": 0}, "on_each_pair's_order": {"agree": 10, "disagree": 0}}, "r²SCAN+rVV10 against r²SCAN": {"on_each_member's_sign": {"agree": 5, "disagree": 0}, "on_each_pair's_order": {"agree": 10, "disagree": 0}, "mean_difference": -0.12, "mean_absolute_difference_as_percent_of_the_mean_size": 1.0, "mean_absolute_difference_in_changes_between_members_as_percent_of_their_mean_size": 0.4}, "PBEsol against r²SCAN": {"on_each_member's_sign": {"agree": 5, "disagree": 0}, "on_each_pair's_order": {"agree": 10, "disagree": 0}, "mean_difference": -0.616, "mean_absolute_difference_as_percent_of_the_mean_size": 4.9, "mean_absolute_difference_in_changes_between_members_as_percent_of_their_mean_size": 4.6}, "RPBE against r²SCAN": {"on_each_member's_sign": {"agree": 5, "disagree": 0}, "on_each_pair's_order": {"agree": 10, "disagree": 0}, "mean_difference": 0.294, "mean_absolute_difference_as_percent_of_the_mean_size": 2.3, "mean_absolute_difference_in_changes_between_members_as_percent_of_their_mean_size": 0.8}, "HSE06 against r²SCAN": {"on_each_member's_sign": {"agree": 2, "disagree": 0}, "on_each_pair's_order": {"agree": 1, "disagree": 0}, "mean_difference": -0.015, "mean_absolute_difference_as_percent_of_the_mean_size": 0.2, "mean_absolute_difference_in_changes_between_members_as_percent_of_their_mean_size": 0.3}}}, {"quantity": "the lasting energy of the relaxed slab and of all that left it, in eV", "methods_and_checks": ["Single points in VASP on structures from one r²SCAN trajectory for each member, counted from the slab at rest and the projectile far away. All the methods share those structures, and what an impact leaves is partly chance, so their agreement doesn't make a jump between members a trend. No such energy has been checked against a measurement. The periodic cells are small, which can change what leaves and the damage. Such cells were tested against much larger ones with Ar, on a learned potential. Where either cell lost an atom off its top, both lost as many in about 70%. The counts of broken bonds differed by 28% of their mean. Bonds are judged by distance."], "members": [{"member": "15 eV", "note": "One k-point couples the damage to its periodic images, so each method's value includes +0.16 eV, by which a shifted 2×2 mesh changes r²SCAN's on the same structures.", "r²SCAN": 2.98, "r²SCAN+rVV10": 2.95, "PBEsol": 2.71, "RPBE": 2.94}, {"member": "25 eV", "note": "One k-point couples the damage to its periodic images, so each method's value includes +0.17 eV, by which a shifted 2×2 mesh changes r²SCAN's on the same structures.", "r²SCAN": 3.3, "r²SCAN+rVV10": 3.26, "PBEsol": 2.97, "RPBE": 3.2}, {"member": "35 eV", "note": "One k-point couples the damage to its periodic images, so each method's value includes +0.22 eV, by which a shifted 2×2 mesh changes r²SCAN's on the same structures. Its own record lists a doubt.", "r²SCAN": 3.54, "r²SCAN+rVV10": 3.5, "PBEsol": 3.29, "RPBE": 3.58}, {"member": "50 eV", "note": "One k-point couples the damage to its periodic images, so each method's value includes +0.03 eV, by which a shifted 2×2 mesh changes r²SCAN's on the same structures.", "r²SCAN": 3.82, "r²SCAN+rVV10": 3.74, "PBEsol": 3.3, "RPBE": 3.75}, {"member": "75 eV", "note": "One k-point couples the damage to its periodic images, so each method's value includes +1.69 eV, by which a shifted 2×2 mesh changes r²SCAN's on the same structures. Its own record lists a doubt.", "r²SCAN": 17.52, "r²SCAN+rVV10": 17.25, "PBEsol": 14.57, "RPBE": 16.33}], "agreement": {"margin": 0.3, "all methods": {"on_each_member's_sign": {"agree": 5, "disagree": 0}, "on_each_pair's_order": {"agree": 7, "disagree": 0, "too_close_to_tell": 3}}, "r²SCAN+rVV10 against r²SCAN": {"on_each_member's_sign": {"agree": 5, "disagree": 0}, "on_each_pair's_order": {"agree": 8, "disagree": 0, "too_close_to_tell": 2}, "mean_difference": -0.092, "mean_absolute_difference_as_percent_of_the_mean_size": 1.5, "mean_absolute_difference_in_changes_between_members_as_percent_of_their_mean_size": 1.8}, "PBEsol against r²SCAN": {"on_each_member's_sign": {"agree": 5, "disagree": 0}, "on_each_pair's_order": {"agree": 7, "disagree": 0, "too_close_to_tell": 3}, "mean_difference": -0.864, "mean_absolute_difference_as_percent_of_the_mean_size": 13.9, "mean_absolute_difference_in_changes_between_members_as_percent_of_their_mean_size": 19.1}, "RPBE against r²SCAN": {"on_each_member's_sign": {"agree": 5, "disagree": 0}, "on_each_pair's_order": {"agree": 7, "disagree": 0, "too_close_to_tell": 3}, "mean_difference": -0.272, "mean_absolute_difference_as_percent_of_the_mean_size": 4.6, "mean_absolute_difference_in_changes_between_members_as_percent_of_their_mean_size": 8.5}}}]}